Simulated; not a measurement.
{"property": "nucleation of a metal on a surface: a small cluster, flat against heaped", "metal": "Ir", "atoms": 6, "substrate": "monolayer WSe₂", "series": ["Ir clusters on monolayer WSe₂, by the number of atoms", "Clusters of 6 atoms on monolayer WSe₂, by the metal", "Clusters of 6 Ir atoms, by the substrate"], "slab": "It's one free-standing layer. Its cell has 48 atoms.", "method": "Plane-wave PAW DFT, with a dipole correction, a 2×2 k-mesh and 0.03 eV of Gaussian smearing, from which the energies are extrapolated to none. r²SCAN+rVV10 (cutoff 570 eV) chose the structures. PBEsol (420 eV) and rev-vdW-DF2 (420 eV) relaxed those again wherever they give a value, with no wider search. Each of these has its own lattice constant. HSE06+D3(BJ) (420 eV) gives single points on r²SCAN+rVV10's structures. In the DFT code each final energy had a search for lower electronic states with collinear spins, which doesn't try every magnetic order. There is no spin–orbit, zero-point or thermal term, and no vibrations were calculated. The free atom is in each method's lowest state, which needn't be the real atom's.", "search": "The learned potentials PET-MAD-S v1.6.0 and PET-OMat-S v1.0.0 (with D3) and a third one relaxed 510 random, grown and altered starts, and any that split or came within 4.3 Å of its periodic image was dropped. r²SCAN+rVV10 at 450 eV on a 1×1 k-mesh shifted off Γ began to relax 22 of their low structures, and went on with 3, of which 2 had the full settings. A potential also chose some of the relaxations' steps, but every structure here ends on DFT's own forces (at most 0.06 eV/Å, or 0.08 in the other relaxed methods).", "definitions": "A cluster is heaped if an atom sits on top of others, or stands over 1.2 Å above one and clearly further from the slab, so an upright one counts. Any other is called flat, and can be tilted, puckered or even three-dimensional. Either may be a saddle. One under which a bond of the slab has parted counts apart, as reacted. Reactions, alloying and defects weren't searched for. But for their difference, the energies are of the lower of flat and heaped, and a positive binding is a gain.", "known_errors": "This method missed our own marks against measurements. In r²SCAN+rVV10, dimers' binding on metals had a median error of 47% (0.09 eV; always guessing the measured median gives 34%), too strong in 6 of 14, with the right sign in 10 of 11 changes over 0.1 eV. Lone atoms' binding, nearly all on metals, had a median error of 26% (0.53 eV; always guessing the measured median gives 15%), too strong in 21 of 26, with the right sign in 48 of 62 changes over 0.1 eV. Whether the flat cluster of six is the lower gave the observed wetting in 50 of 59 pairs, and wrongly said 'wets' in 9 and 'does not wet' in 0, while guessing that metals alone are wetted gets 50. No nitride, silica or passivated face was among these. A search of twice the effort from another seed, on 25 random pairs of this sort, ended over 0.1 eV lower for 8 of 129 structures and as much higher for 1 (by at most 1.2 eV, or 11% of that one's binding against free atoms). It found 6 forms that the first hadn't, and missed 3. With a denser mesh (and a metal one layer thicker) or a wider sheet, the binding per atom of 12 clusters of four against free atoms moved by at most 0.09 eV (2%). Heaped less flat moved by at most 0.11 eV (10% of its mean size), but for one case whose new search missed the lowest heap, by 2.0 eV.", "doubts": ["Some of these results are doubtful; see the notes after them."], "energies_eV": {"heaped less flat, for the whole cluster (positive if flat is lower)": {"r²SCAN+rVV10": -1.54, "PBEsol": -1.53, "rev-vdW-DF2": -1.34, "HSE06+D3(BJ)": -1.53}, "binding per atom, against lone adatoms": {"r²SCAN+rVV10": 2.08, "PBEsol": 1.94, "rev-vdW-DF2": 2.05, "HSE06+D3(BJ)": 1.72}, "binding of the last atom, against a lone adatom": {"r²SCAN+rVV10": 2.98, "PBEsol": 2.86, "rev-vdW-DF2": 3.01}, "energy per atom over the bulk metal": {"r²SCAN+rVV10": 2.96, "PBEsol": 2.99, "rev-vdW-DF2": 2.82}, "binding per atom, against free atoms": {"r²SCAN+rVV10": 4.62, "PBEsol": 5.39, "rev-vdW-DF2": 4.89, "HSE06+D3(BJ)": 4.27}, "binding against two clusters, of 4 and 2 atoms": {"r²SCAN+rVV10": 4.99, "PBEsol": 5.2, "rev-vdW-DF2": 5.06, "HSE06+D3(BJ)": 4.05}, "binding against two clusters, of 3 and 3 atoms": {"r²SCAN+rVV10": 5.06, "PBEsol": 5.02, "rev-vdW-DF2": 4.99}}, "agreement_on_the_sign": {"heaped less flat, for the whole cluster (positive if flat is lower)": "all 4 methods agree", "binding per atom, against lone adatoms": "all 4 methods agree"}, "structures_in_r²SCAN+rVV10": {"surface_cell_ang": [[13.2, 0.0], [6.6, 11.43]], "flat": {"shape": "planar", "raised_atoms": 0, "distances_between_neighbours_ang": [2.29, 2.35, 2.36, 2.37, 2.37, 2.41, 2.41], "each_atom's_nearest_in_the_slab_ang": ["Se 3.04, Se 3.42", "Se 3.14", "Se 2.47", "Se 2.36", "Se 2.37", "Se 2.46"], "heights_over_the_clean_slab's_highest_atom_but_H_ang": [2.71, 2.88, 2.38, 2.27, 2.25, 2.35], "largest_move_of_a_slab_atom_but_H_ang": 0.07, "bader_charge_e": -0.1, "atoms'_Hirshfeld_moments_muB": [0.9, 0.4, 0.5, 0.7, 0.7, 0.5], "moment_of_the_cell_muB": 4.0, "highest_filled_and_lowest_empty_level_on_the_mesh_from_the_vacuum_eV": [-5.25, -4.81], "binding_within_the_cluster_lifted_off_and_frozen_eV": 22.78, "binding_of_that_frozen_cluster_to_the_slab_eV": 3.41, "distance_to_its_periodic_image_ang": 8.0, "atoms_from_its_middle_ang": ["Ir 0.60 1.04 0.24", "Ir -0.54 -0.94 0.41", "Ir -2.59 0.09 -0.10", "Ir -1.48 2.18 -0.21", "Ir 2.63 -0.18 -0.22", "Ir 1.38 -2.19 -0.12"], "nearest_slab_atoms_ang": ["Se -1.57 2.82 -2.48", "Se 3.30 -0.01 -2.49", "Se 1.63 -2.90 -2.46", "Se -3.26 -0.10 -2.46", "Se 0.01 -0.05 -2.55"]}, "heaped": {"shape": "three-dimensional", "raised_atoms": 2, "distances_between_neighbours_ang": [2.35, 2.41, 2.42, 2.44, 2.44, 2.44, 2.45, 2.46, 2.46], "each_atom's_nearest_in_the_slab_ang": ["Se 2.50", "Se 4.66", "Se 4.66", "Se 2.37", "Se 2.46", "Se 2.34"], "heights_over_the_clean_slab's_highest_atom_but_H_ang": [2.34, 4.39, 4.39, 2.27, 2.31, 2.24], "largest_move_of_a_slab_atom_but_H_ang": 0.14, "bader_charge_e": -0.04, "atoms'_Hirshfeld_moments_muB": [0.8, 0.8, 0.8, 0.9, 0.3, 0.2], "moment_of_the_cell_muB": 4.0, "highest_filled_and_lowest_empty_level_on_the_mesh_from_the_vacuum_eV": [-4.56, -4.05], "binding_within_the_cluster_lifted_off_and_frozen_eV": 23.48, "binding_of_that_frozen_cluster_to_the_slab_eV": 4.25, "distance_to_its_periodic_image_ang": 9.9, "atoms_from_its_middle_ang": ["Ir -1.54 0.93 -0.65", "Ir -0.29 1.13 1.40", "Ir 0.31 -1.14 1.40", "Ir -0.88 -1.42 -0.72", "Ir 1.54 -0.94 -0.68", "Ir 0.85 1.42 -0.75"], "nearest_slab_atoms_ang": ["Se 0.89 1.50 -3.09", "Se -0.90 -1.48 -3.08", "Se 2.40 -1.37 -2.95", "Se -2.42 1.38 -2.94"]}}, "states_in_HSE06+D3(BJ)": {"flat": {"moment_of_the_cell_muB": 4.0, "highest_filled_and_lowest_empty_level_on_the_mesh_from_the_vacuum_eV": [-5.44, -4.49]}, "heaped": {"moment_of_the_cell_muB": 6.0, "highest_filled_and_lowest_empty_level_on_the_mesh_from_the_vacuum_eV": [-4.61, -3.69]}, "clean slab": {"band_edges_from_the_vacuum_on_a_3x3_mesh_through_Gamma_eV": [-5.48, -3.44]}, "D3's_part_of_heaped_less_flat_which_can_jump_with_coordination_eV": 0.42}, "lone_adatom": {"binding_against_the_free_atom_eV": {"r²SCAN+rVV10": 2.54, "PBEsol": 3.45, "rev-vdW-DF2": 2.84, "HSE06+D3(BJ)": 2.55}, "in_r²SCAN+rVV10": {"each_atom's_nearest_in_the_slab_ang": ["Se 2.34, Se 2.34, Se 2.34"], "heights_over_the_clean_slab's_highest_atom_but_H_ang": [1.13], "largest_move_of_a_slab_atom_but_H_ang": 0.23, "bader_charge_e": -0.11, "atoms'_Hirshfeld_moments_muB": [0.6], "moment_of_the_cell_muB": 1.0, "highest_filled_and_lowest_empty_level_on_the_mesh_from_the_vacuum_eV": [-4.82, -4.46]}}, "free_atom's_unpaired_electrons": {"r²SCAN+rVV10": 3.0, "PBEsol": 3.0, "rev-vdW-DF2": 3.0, "HSE06+D3(BJ)": 3.0}, "bulk_metal_cohesive_energy_eV": {"r²SCAN+rVV10": 7.58, "PBEsol": 8.38, "rev-vdW-DF2": 7.71}, "clean_slab_in_r²SCAN+rVV10": {"band_edges_from_the_vacuum_on_a_3x3_mesh_through_Gamma_eV": [-5.35, -3.64]}, "other_runs": "Those of the lone adatom, the clean slab and the other references are in this pair's record of two atoms, and each smaller cluster's in its own.", "notes_on_the_results": {"doubts": ["With 2 Ir a reacted structure lies lower in r²SCAN+rVV10, so the intact ones that the energies use are only metastable.", "The program questioned the state or energy of the flat cluster in r²SCAN+rVV10 (unconfirmed_state), the flat cluster in PBEsol (unconfirmed_state) and the heaped cluster in rev-vdW-DF2 (unconfirmed_state)."]}, "run_times": ["relaxations with a learned potential, and not DFT, 5 runs (54 atoms): 1 to 20 s each on one shared H100.", "search for a cluster's structures on the learned potential PET-MAD-S v1.6.0 (54 atoms): 360 s on 8 vCPUs (AMD EPYC).", "search for a cluster's structures on the learned potential PET-OMat-S v1.0.0 (54 atoms): 332 s on 8 vCPUs (AMD EPYC).", "r²SCAN+rVV10 points of a first look at a cluster, in the DFT code, 10 runs (54 atoms): 155 to 1,045 s each on 8 vCPUs (AMD EPYC, Intel Xeon).", "r²SCAN+rVV10 points of a first look at a cluster (first steps chosen on PET-OMat-S v1.0.0, corrected to them), in the DFT code, 5 runs (54 atoms): 240 to 838 s each on 8 vCPUs (AMD EPYC, Intel Xeon).", "r²SCAN+rVV10 points of a first look at a cluster (first steps chosen on PET-MAD-S v1.6.0, corrected to them), in the DFT code, 7 runs (54 atoms): 213 to 455 s each on 8 vCPUs (AMD EPYC, Intel Xeon).", "r²SCAN+rVV10 points that relax a cluster (first steps chosen on PET-OMat-S v1.0.0, corrected to them), in the DFT code (54 atoms): 347 s on 8 vCPUs (AMD EPYC).", "r²SCAN+rVV10 points that relax a cluster (first steps chosen on PET-MAD-S v1.6.0, corrected to them), in the DFT code (54 atoms): 216 s on 8 vCPUs (AMD EPYC).", "r²SCAN+rVV10 points that relax a cluster, in the DFT code (54 atoms): 82 s on 8 vCPUs (AMD EPYC).", "r²SCAN+rVV10 points that relax a cluster, with the search for lower states (first steps chosen on PET-OMat-S v1.0.0, corrected to them), in the DFT code (54 atoms): 6,352 s on 16 vCPUs (Intel Xeon).", "r²SCAN+rVV10 points that relax a cluster, with the search for lower states, in the DFT code, 2 runs (54 atoms): 1,565 to 1,604 s each on 16 vCPUs (AMD EPYC).", "PBEsol points that relax a cluster, with the search for lower states (first steps chosen on PET-OMat-S v1.0.0, corrected to them), in the DFT code (54 atoms): 1,775 s on 16 vCPUs (AMD EPYC).", "rev-vdW-DF2 points that relax a cluster, with the search for lower states (first steps chosen on PET-OMat-S v1.0.0, corrected to them), in the DFT code (54 atoms): 482 s on 16 vCPUs (AMD EPYC).", "HSE06+D3(BJ) single point of a cluster on its slab, with the search for lower states, in the DFT code, 2 runs (54 atoms): 7,176 to 7,779 s each on 32 vCPUs (AMD EPYC 9755, Intel Xeon).", "r²SCAN+rVV10 single points of a cluster lifted off its slab, with the search for lower states, in the DFT code, 2 runs (6 atoms): 618 to 791 s each on 8 vCPUs (AMD EPYC, Intel Xeon).", "PBEsol points that relax a cluster, with the search for lower states, in the DFT code (54 atoms): 653 s on 16 vCPUs (Intel Xeon 6975P-C).", "rev-vdW-DF2 points that relax a cluster, with the search for lower states, in the DFT code (54 atoms): 1,054 s on 16 vCPUs (Intel Xeon)."]}